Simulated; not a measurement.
{"material": "amorphous Si₈₆Al₇Y₇ oxynitride with 14% N", "family": "silicate, aluminate and oxynitride glasses", "design": {"Al": 7, "Mg": 0, "Sr": 0, "La": 0, "Y": 7, "Sc": 0, "Ta": 0, "Ti": 0, "nitrogen": 14}, "nominal_atomic_percent": {"Si": 30.67, "Al": 2.5, "Y": 2.5, "O": 55.33, "N": 9.01}, "method": "One small cell of this glass, which a learned potential quenched from the melt. r²SCAN in the DFT code relaxed the atoms without spin, in a cell whose volume the potential had set, and HSE06 was run on the result. A gap lies between a cell's highest filled and lowest empty levels at Γ, so tail and defect states count. The formation energy is from the elements' crystals and O₂ and N₂ molecules, with no correction. The quench is many orders of magnitude faster than any real melt's, and the glass has no hydrogen or pores, so a deposited film may be denser or lighter. This composition may crystallise, unmix or lose nitrogen when it is really melted.", "check_against_measurements": "None of these values has been checked against measurements.", "atoms_in_the_cell": {"Al": 3, "N": 7, "O": 45, "Si": 24, "Y": 2}, "shows_crystalline_order": false, "formation_energy_ev_per_atom": -2.694, "r2scan_gap_ev": 3.511, "hse06_gap_ev": 4.474, "relaxation": {"converged": true, "steps": 10, "energy_change_ev": -0.141, "largest_force_left_ev_per_angstrom": 0.04}, "structure_from_the_learned_potential": {"cubic_cell_side_angstrom": 10.375, "positions_angstrom": {"Al": [[8.719, 7.283, 2.743], [0.403, 9.327, 4.076], [0.047, 1.669, 3.066]], "N": [[5.243, 10.215, 6.355], [1.12, 3.482, 7.499], [7.056, 1.172, 8.292], [6.283, 7.66, 6.454], [6.546, 9.132, 8.633], [9.87, 0.484, 4.365], [8.056, 9.682, 6.227]], "O": [[3.508, 7.656, 2.095], [3.77, 4.192, 7.242], [5.598, 3.676, 2.828], [10.354, 1.864, 9.448], [3.561, 8.107, 5.883], [5.323, 4.935, 5.212], [8.772, 5.034, 0.071], [0.947, 4.281, 0.769], [3.591, 4.385, 1.279], [10.07, 1.08, 7.019], [7.906, 1.92, 5.9], [2.789, 3.064, 9.501], [5.607, 6.238, 3.057], [4.57, 7.071, 8.389], [10.16, 8.263, 2.809], [2.621, 5.621, 9.606], [3.318, 0.578, 4.769], [1.03, 9.946, 10.054], [6.398, 3.701, 7.313], [7.672, 4.827, 3.996], [7.003, 6.512, 9.114], [8.035, 7.62, 4.302], [2.76, 8.225, 9.77], [0.349, 6.805, 0.442], [3.961, 0.636, 2.128], [1.862, 9.744, 3.088], [8.912, 7.028, 6.783], [5.22, 8.64, 4.04], [2.29, 9.607, 7.663], [10.183, 0.881, 1.546], [6.159, 4.885, 0.555], [1.795, 1.989, 3.1], [5.092, 2.436, 0.53], [0.964, 8.479, 5.518], [1.949, 7.02, 7.55], [4.944, 2.446, 5.565], [8.686, 10.229, 10.085], [3.616, 0.332, 9.896], [9.468, 3.092, 3.082], [8.897, 3.345, 7.834], [10.139, 4.908, 4.988], [9.62, 5.61, 2.498], [6.1, 0.152, 0.512], [3.245, 1.636, 7.298], [7.646, 7.039, 1.354]], "Si": [[5.136, 3.859, 1.276], [3.047, 6.912, 8.814], [7.529, 2.546, 7.381], [2.702, 3.093, 7.857], [7.38, 5.918, 0.202], [7.951, 7.944, 5.888], [7.133, 0.009, 9.629], [5.09, 3.845, 6.367], [6.727, 10.169, 7.235], [10.286, 2.42, 7.924], [4.743, 7.543, 3.004], [2.453, 4.286, 0.132], [6.142, 7.537, 8.201], [10.105, 0.597, 0.013], [5.08, 8.635, 5.691], [4.655, 0.893, 0.678], [2.468, 9.773, 9.26], [2.76, 0.732, 3.252], [4.152, 1.118, 6.03], [6.089, 4.865, 3.803], [9.036, 0.675, 5.784], [2.139, 8.381, 6.573], [10.136, 5.398, 0.882], [9.256, 4.5, 3.739]], "Y": [[1.51, 8.281, 1.411], [10.364, 5.485, 6.948]]}}, "structure_relaxed_by_dft": {"cubic_cell_side_angstrom": 10.375, "positions_angstrom": {"Al": [[8.74, 7.292, 2.756], [0.407, 9.331, 4.105], [0.049, 1.651, 3.059]], "N": [[5.22, 10.187, 6.367], [1.125, 3.484, 7.497], [7.05, 1.167, 8.256], [6.279, 7.662, 6.46], [6.579, 9.129, 8.627], [9.908, 0.497, 4.39], [8.054, 9.686, 6.212]], "O": [[3.502, 7.664, 2.072], [3.809, 4.186, 7.264], [5.528, 3.646, 2.839], [10.345, 1.927, 9.497], [3.538, 8.07, 5.824], [5.334, 4.936, 5.229], [8.795, 5.052, 0.086], [0.952, 4.293, 0.753], [3.589, 4.403, 1.273], [10.037, 1.074, 7.069], [7.933, 1.945, 5.889], [2.801, 3.08, 9.502], [5.525, 6.204, 3.055], [4.584, 7.074, 8.407], [10.181, 8.276, 2.817], [2.632, 5.64, 9.613], [3.354, 0.656, 4.749], [1.03, 9.976, 9.983], [6.459, 3.751, 7.325], [7.634, 4.803, 3.901], [7.01, 6.512, 9.143], [8.048, 7.626, 4.304], [2.767, 8.247, 9.762], [0.357, 6.829, 0.491], [3.938, 0.616, 2.089], [1.895, 9.723, 3.153], [8.888, 7.034, 6.797], [5.219, 8.622, 4.04], [2.323, 9.596, 7.621], [10.254, 0.767, 1.558], [6.18, 4.865, 0.594], [1.796, 1.983, 3.063], [5.078, 2.44, 0.507], [0.928, 8.464, 5.55], [1.963, 7.011, 7.552], [5.034, 2.436, 5.634], [8.677, 10.276, 10.084], [3.62, 0.341, 9.855], [9.458, 3.075, 3.008], [8.923, 3.362, 7.835], [10.017, 4.822, 5.019], [9.643, 5.618, 2.524], [6.095, 0.155, 0.494], [3.247, 1.657, 7.28], [7.646, 7.033, 1.381]], "Si": [[5.119, 3.852, 1.28], [3.049, 6.926, 8.817], [7.555, 2.554, 7.365], [2.707, 3.102, 7.854], [7.388, 5.91, 0.231], [7.947, 7.959, 5.882], [7.132, 0.028, 9.61], [5.136, 3.852, 6.4], [6.731, 10.153, 7.221], [10.303, 2.413, 7.944], [4.697, 7.527, 3.025], [2.455, 4.302, 0.128], [6.158, 7.539, 8.216], [10.106, 0.615, 0.01], [5.059, 8.618, 5.697], [4.65, 0.891, 0.659], [2.474, 9.779, 9.216], [2.761, 0.735, 3.244], [4.178, 1.129, 6.036], [6.05, 4.839, 3.793], [9.042, 0.68, 5.784], [2.125, 8.35, 6.563], [10.156, 5.417, 0.911], [9.217, 4.46, 3.702]], "Y": [[1.483, 8.376, 1.396], [10.212, 5.401, 6.974]]}}, "run_times": ["a learned potential's quench at 7 K/ps in LAMMPS, 4 melts to a run, 4 runs (398 to 401 atoms): 3,065 to 5,656 s each on 4 vCPUs (AMD EPYC, Intel Xeon).", "a learned potential's quench of 6 small cells in LAMMPS (81 atoms): 298 s on 4 vCPUs (AMD EPYC).", "r²SCAN relaxation, 6 runs (76 to 84 atoms): 18 to 97 s each on 16 vCPUs (AMD EPYC, Intel Xeon).", "r²SCAN single point, 6 runs (76 to 84 atoms): 6 to 13 s each on 16 vCPUs (AMD EPYC, Intel Xeon).", "HSE06 single point, 6 runs (76 to 84 atoms): 11 to 29 s each on 16 vCPUs (AMD EPYC, Intel Xeon)."]}